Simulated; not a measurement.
{"formula": "Cs5HAt4", "space_group": "I4", "property": "Bader charges", "method": {"name": "r²SCAN+rVV10, with Bader's analysis of the density", "program": "our DFT code", "known_error": "In our tests on over 100 crystals, our DFT code's and VASP's mean charges of an element differed by 0.01 e in the median, and by about 0.3 e at most, in perchlorates, where our DFT code's match a calculation with all the electrons."}, "notes": ["A Bader charge is not an oxidation state: in a salt it's usually smaller, and in an alloy it also counts how the atoms share the space.", "Our own script averages the atoms' charges, and gives any maximum of the density on a bond between two like atoms of a non-metal or metalloid to those atoms.", "The values leave out spin–orbit coupling.", "The remaining notes are on the crystal's structure and ground state.", "Nearly all the compounds of At from which the hull is built are copies of like elements' compounds, so a missing competing phase is likelier than usual.", "Spin–orbit coupling, left out unless a result names it, is strong in At. In our r²SCAN tests it raised four astatides' formation energies by 0.2 eV per At atom, lowered KAtF₄'s by as much, and narrowed the astatides' gaps by up to 0.9 eV.", "The gap in r²SCAN+rVV10 is typically 20 to 30% too narrow, by our tests."], "structure": {"cell": {"a": 11.887, "c": 7.73}, "sites": [["Cs", "2a", 0, 0, 0], ["Cs", "8c", 0.0926, 0.2641, 0.4431], ["H", "2a", 0, 0, 0.405], ["At", "8c", 0.0847, 0.3062, 0.9412]], "relaxed_in": "r²SCAN+rVV10", "starting_structure": "a guess, made by putting other elements into another crystal's structure, with its cell estimated from like compounds, by learned potentials and a fit to DFT's volumes"}, "values": {"mean_charges_e": {"Cs": 0.79, "H": -0.78, "At": -0.79}, "mean_basin_volumes_Å3": {"Cs": 43.4, "H": 27.0, "At": 69.2}}, "ground_state": {"method": "r²SCAN+rVV10", "program": "our DFT code", "energy_above_hull_meV_per_atom": 67, "magnetic_order": "none"}, "notes_on_the_results": {"notes": ["The basins leave out 5% of the cell, where the density is under 0.001 electrons per bohr³."]}, "run_times": {"this_property": ["Our DFT code, r²SCAN+rVV10 single point with Bader charges (10 atoms, 96 k-points): 1.9 min on 4 vCPUs (Intel Xeon)."]}}